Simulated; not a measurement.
{"formula": "La2YCuS5", "space_group": "Pnma", "property": "effective masses", "method": {"name": "r²SCAN without spin–orbit coupling or phonons, as the bare bands' conductivity masses, averaged over each edge's carriers at 300 K", "program": "The DFT code and BoltzTraP2 26.3.1"}, "notes": ["A carrier's mass is the harmonic mean over directions.", "The distance to the next band is the least at one k-point, among the states within 0.1 eV of the edge.", "The remaining notes are on the crystal's structure and ground state.", "r²SCAN puts Cu's and Ag's filled d levels too high, so such a compound's gap is typically 0.6 to 1.1 eV too narrow, and can close."], "caution": "Some of these results are doubtful; see the notes after them.", "values": {"electron_mass_mₑ": 0.73, "electron_masses_by_direction_mₑ": {"along b": 0.51, "along c": 0.74, "along a": 1.2}, "electron_density_of_states_mass_mₑ": 0.76, "effective_density_of_conduction_states_at_300_K_per_cm3": 1.7e+19, "conduction_bottom_at": "Γ", "distance_to_the_next_conduction_band_eV": 0.19, "hole_mass_mₑ": 2.4, "hole_masses_by_direction_mₑ": {"along a": 1.8, "along b": 2.2, "along c": 3.8}, "hole_density_of_states_mass_mₑ": 2.7, "effective_density_of_valence_states_at_300_K_per_cm3": 1.1e+20, "valence_top_at": "Γ", "distance_to_the_next_valence_band_eV": 0.0}, "structure": {"cell": {"a": 11.828, "b": 3.983, "c": 17.043}, "sites": [["La", "4c", 0.0253, 0.25, 0.1758], ["La", "4c", 0.3691, 0.25, 0.0997], ["Y", "4c", 0.3021, 0.25, 0.8648], ["Cu", "4c", 0.413, 0.25, 0.4993], ["S", "4c", 0.0111, 0.25, 0.6986], ["S", "4c", 0.0929, 0.25, 0.9278], ["S", "4c", 0.1139, 0.25, 0.4653], ["S", "4c", 0.2638, 0.25, 0.2705], ["S", "4c", 0.313, 0.25, 0.6128]], "relaxed_in": "r²SCAN", "starting_structure": "a guess, made by putting other elements into another crystal's structure, and relaxing or resizing it with learned potentials"}, "ground_state": {"method": "r²SCAN", "program": "dft", "energy_above_hull_meV_per_atom": 0, "magnetic_order": "none"}, "notes_on_the_results": {"notes": ["The gap of these bands, 0.90 eV, is well under HSE06's with spin–orbit coupling, 1.51, so their edges may be other states than the real ones, or have other shapes."], "on_the_method": {"known_error": "These bands' gap is far from HSE06's, which our tests don't cover, and a light band's mass can then be off by a factor of two or more."}}, "run_times": {"this_property": ["r²SCAN single point with band energies, 6 runs (36 atoms, 32 k-points): from 25 s (bands at 22 k-points) to 1.9 min (bands at 320 k-points) on 16 vCPUs (AMD EPYC), summing to 8.0 min.", "BoltzTraP2, band interpolation and Boltzmann transport (36 atoms, 8 bands, 333 irreducible k-points): 7 s on 4 vCPUs (Intel Xeon).", "Together these used 2.1 vCPU-hours."]}}